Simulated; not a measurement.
{"property": "nucleation of a metal on a surface: a small cluster, flat against heaped", "metal": "Sb", "atoms": 3, "substrate": "Mo(110)", "series": ["Sb clusters on Mo(110), by the number of atoms", "Clusters of 3 atoms on Mo(110), by the metal", "Clusters of 3 Sb atoms, by the substrate"], "slab": "The slab was cut from the bulk crystal, and its lowest 48 atoms are held. Its cell has 96 atoms.", "method": "Plane-wave PAW DFT, with a dipole correction, a 3×3 k-mesh and 0.15 eV of Gaussian smearing, from which the energies are extrapolated to none. r²SCAN+rVV10 (cutoff 450 eV) chose the structures. RPBE (420 eV) and PBEsol (420 eV) relaxed those again wherever they give a value, with no wider search. Each of these has its own lattice constant. In the DFT code each final energy had a search for lower electronic states with collinear spins, which doesn't try every magnetic order. There is no spin–orbit, zero-point or thermal term, and no vibrations were calculated. The free atom is in each method's lowest state, which needn't be the real atom's.", "search": "The learned potentials PET-MAD-S v1.6.0 and PET-OMat-S v1.0.0 (with D3) relaxed 200 random, grown and altered starts, and any that split or came within 4.3 Å of its periodic image was dropped. r²SCAN+rVV10 at 450 eV on a 2×2 k-mesh shifted off Γ began to relax 11 of their low structures, and went on with 5, of which 3 had the full settings. A potential also chose some of the relaxations' steps, but every structure here ends on DFT's own forces (at most 0.06 eV/Å, or 0.08 in the other relaxed methods).", "definitions": "A cluster is heaped if an atom sits on top of others, or stands over 1.2 Å above one and clearly further from the slab, so an upright one counts. Any other is called flat, and can be tilted, puckered or even three-dimensional. Either may be a saddle. One under which a bond of the slab has parted counts apart, as reacted. Reactions, alloying and defects weren't searched for. But for their difference, the energies are of the lower of flat and heaped, and a positive binding is a gain.", "known_errors": "This method missed our own marks against measurements. In r²SCAN+rVV10, dimers' binding on metals had a median error of 47% (0.09 eV; always guessing the measured median gives 34%), too strong in 6 of 14, with the right sign in 10 of 11 changes over 0.1 eV. Lone atoms' binding, nearly all on metals, had a median error of 26% (0.53 eV; always guessing the measured median gives 15%), too strong in 21 of 26, with the right sign in 48 of 62 changes over 0.1 eV. Whether the flat cluster of six is the lower gave the observed wetting in 50 of 59 pairs, and wrongly said 'wets' in 9 and 'does not wet' in 0, while guessing that metals alone are wetted gets 50. No nitride, silica or passivated face was among these. A search of twice the effort from another seed, on 25 random pairs of this sort, ended over 0.1 eV lower for 8 of 129 structures and as much higher for 1 (by at most 1.2 eV, or 11% of that one's binding against free atoms). It found 6 forms that the first hadn't, and missed 3. With a denser mesh (and a metal one layer thicker) or a wider sheet, the binding per atom of 12 clusters of four against free atoms moved by at most 0.09 eV (2%). Heaped less flat moved by at most 0.11 eV (10% of its mean size), but for one case whose new search missed the lowest heap, by 2.0 eV.", "energies_eV": {"heaped less flat, for the whole cluster (positive if flat is lower)": {"r²SCAN+rVV10": 3.02, "RPBE": 2.65, "PBEsol": 2.92}, "binding per atom, against lone adatoms": {"r²SCAN+rVV10": -0.16, "RPBE": -0.15, "PBEsol": -0.11}, "binding of the last atom, against a lone adatom": {"r²SCAN+rVV10": -0.24, "RPBE": -0.24, "PBEsol": -0.17}, "binding per atom, against free atoms": {"r²SCAN+rVV10": 4.71, "RPBE": 3.97, "PBEsol": 4.92}}, "agreement_on_the_sign": {"heaped less flat, for the whole cluster (positive if flat is lower)": "all 3 methods agree", "binding per atom, against lone adatoms": "all 3 methods agree"}, "structures_in_r²SCAN+rVV10": {"surface_cell_ang": [[10.89, -7.7], [7.26, 10.27]], "flat": {"shape": "a line", "raised_atoms": 0, "distances_between_neighbours_ang": [3.27, 3.27], "each_atom's_nearest_in_the_slab_ang": ["Mo 2.69, Mo 2.77, Mo 3.06, Mo 3.06", "Mo 2.75, Mo 2.75, Mo 3.09, Mo 3.10", "Mo 2.69, Mo 2.77, Mo 3.06, Mo 3.06"], "heights_over_the_clean_slab's_highest_atom_but_H_ang": [2.18, 2.24, 2.18], "largest_move_of_a_slab_atom_but_H_ang": 0.09, "bader_charge_e": -0.92, "atoms'_Hirshfeld_moments_muB": [0.0, 0.0, 0.0], "moment_of_the_cell_muB": 0.0, "work_function_eV": 4.81, "binding_within_the_cluster_lifted_off_and_frozen_eV": 2.04, "binding_of_that_frozen_cluster_to_the_slab_eV": 12.08, "distance_to_its_periodic_image_ang": 6.0, "atoms_from_its_middle_ang": ["Sb 1.89 2.67 -0.02", "Sb 0.00 0.00 0.04", "Sb -1.89 -2.67 -0.02"], "nearest_slab_atoms_ang": ["Mo 2.77 3.92 -2.24", "Mo -2.77 -3.91 -2.24", "Mo -0.91 -1.29 -2.21", "Mo 0.91 1.29 -2.22", "Mo 3.65 1.30 -2.11", "Mo -0.01 -3.87 -2.11", "Mo 0.01 3.87 -2.11", "Mo -3.65 -1.30 -2.11", "Mo -1.82 1.28 -2.11", "Mo 1.82 -1.28 -2.11"]}, "heaped": {"shape": "planar", "raised_atoms": 1, "distances_between_neighbours_ang": [2.76, 2.76, 3.45], "each_atom's_nearest_in_the_slab_ang": ["Mo 2.66, Mo 2.79", "Mo 2.66, Mo 2.79", "Mo 4.35"], "heights_over_the_clean_slab's_highest_atom_but_H_ang": [2.2, 2.2, 4.35], "largest_move_of_a_slab_atom_but_H_ang": 0.07, "bader_charge_e": -0.69, "atoms'_Hirshfeld_moments_muB": [0.0, 0.0, 0.0], "moment_of_the_cell_muB": 0.0, "work_function_eV": 4.63, "binding_within_the_cluster_lifted_off_and_frozen_eV": 4.54, "binding_of_that_frozen_cluster_to_the_slab_eV": 6.56, "distance_to_its_periodic_image_ang": 9.1, "atoms_from_its_middle_ang": ["Sb -0.99 -1.42 -0.72", "Sb 1.01 1.40 -0.72", "Sb -0.02 0.01 1.44"], "nearest_slab_atoms_ang": ["Mo -1.84 -2.63 -2.92", "Mo 1.86 2.61 -2.92", "Mo 0.01 -0.01 -2.91", "Mo -0.91 2.58 -2.84", "Mo -2.74 -0.01 -2.84", "Mo 0.93 -2.60 -2.84", "Mo 2.76 -0.01 -2.84"]}}, "lone_adatom": {"binding_against_the_free_atom_eV": {"r²SCAN+rVV10": 4.86, "RPBE": 4.12, "PBEsol": 5.03}, "in_r²SCAN+rVV10": {"each_atom's_nearest_in_the_slab_ang": ["Mo 2.71, Mo 2.71, Mo 3.03, Mo 3.03"], "heights_over_the_clean_slab's_highest_atom_but_H_ang": [2.15], "largest_move_of_a_slab_atom_but_H_ang": 0.09, "bader_charge_e": -0.42, "atoms'_Hirshfeld_moments_muB": [0.0], "moment_of_the_cell_muB": 0.0, "work_function_eV": 4.78}}, "free_atom's_unpaired_electrons": {"r²SCAN+rVV10": 3.0, "RPBE": 3.0, "PBEsol": 3.0}, "clean_slab_in_r²SCAN+rVV10": {"work_function_eV": 4.75}, "other_runs": "Those of the lone adatom, the clean slab and the other references are in this pair's record of two atoms, and each smaller cluster's in its own.", "run_times": ["search for a cluster's structures on the learned potential PET-MAD-S v1.6.0 (99 atoms): 395 s on 8 vCPUs (AMD EPYC).", "search for a cluster's structures on the learned potential PET-OMat-S v1.0.0 (99 atoms): 413 s on 8 vCPUs (AMD EPYC).", "r²SCAN+rVV10 points of a first look at a cluster (first steps chosen on PET-MAD-S v1.6.0, corrected to them), in the DFT code, 5 runs (99 atoms): 307 to 367 s each on 8 vCPUs (AMD EPYC 9755).", "r²SCAN+rVV10 points of a first look at a cluster (first steps chosen on PET-OMat-S v1.0.0, corrected to them), in the DFT code, 6 runs (99 atoms): 224 to 438 s each on 8 vCPUs (AMD EPYC 9755, Intel Xeon).", "r²SCAN+rVV10 points that relax a cluster (first steps chosen on PET-MAD-S v1.6.0, corrected to them), in the DFT code, 4 runs (99 atoms): 164 to 243 s each on 8 vCPUs (AMD EPYC 9755).", "r²SCAN+rVV10 points that relax a cluster, with the search for lower states (first steps chosen on PET-MAD-S v1.6.0, corrected to them), in the DFT code, 2 runs (99 atoms): 769 to 831 s each on 32 vCPUs (AMD EPYC, AMD EPYC 9755).", "r²SCAN+rVV10 points that relax a cluster, with the search for lower states (first steps chosen on PET-OMat-S v1.0.0, corrected to them), in the DFT code (99 atoms): 621 s on 32 vCPUs (Intel Xeon).", "RPBE points that relax a cluster, with the search for lower states (first steps chosen on PET-MAD-S v1.6.0, corrected to them), in the DFT code, 2 runs (99 atoms): 306 to 476 s each on 32 vCPUs (AMD EPYC 9755, Intel Xeon).", "PBEsol points that relax a cluster, with the search for lower states (first steps chosen on PET-MAD-S v1.6.0, corrected to them), in the DFT code, 2 runs (99 atoms): 472 to 476 s each on 32 vCPUs (AMD EPYC 9755).", "r²SCAN+rVV10 single points of a cluster lifted off its slab, with the search for lower states, in the DFT code, 2 runs (3 atoms): 91 to 96 s each on 8 vCPUs (AMD EPYC 9755)."]}